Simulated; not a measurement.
{"series": "Pairs of Y on a site of Hf with a defect on a site of Hf in polar orthorhombic HfO2, at the charge -1", "what_changes": "the partner", "about": "These values are gathered from the members' own records, and the series may have further members that aren't given here. A pair of members is compared in the methods that have both. The methods disagree on it if two put it in opposite orders, each by more than any stated margin, and it's otherwise too close to tell if one is within that margin. Signs are counted likewise. A percentage is null where the mean size is within the margin. Agreement between methods doesn't show that they're right.", "quantities": [{"quantity": "the relaxation volume with the Fermi level tied to the valence band's edge, in Å³", "methods_and_checks": ["Plane-wave PAW DFT, from supercells' stresses, with each method on its own lattice. Against measurements, and as a share of their mean size, HSE06 missed the volumes of 12 dopants in Si, Ge, GaAs and diamond by 20% on average, the pressure shifts of 16 levels in Si, Ge, GaAs and InP by 19%, and the traceless dipoles of 6 defects in Si and diamond by 26%, with every clear sign right. Most of those levels' shifts are largely the band's own. No other host was checked, and so no oxide or nitride."], "members": [{"member": "Mg on a site of Hf", "HSE06": 7.5, "DD-r²SCAN": 7.4, "r²SCAN": 7.4}, {"member": "Si on a site of Hf", "HSE06": 9.3, "DD-r²SCAN": 9.2, "r²SCAN": 9.7}, {"member": "Sr on a site of Hf", "HSE06": 20.4, "DD-r²SCAN": 20.2, "r²SCAN": 20.5}, {"member": "Ta on a site of Hf", "HSE06": 5.7, "DD-r²SCAN": 6.2, "r²SCAN": 6.2}], "agreement": {"margin": 0.7, "all methods": {"on_each_member's_sign": {"agree": 4, "disagree": 0}, "on_each_pair's_order": {"agree": 6, "disagree": 0}}, "DD-r²SCAN against HSE06": {"on_each_member's_sign": {"agree": 4, "disagree": 0}, "on_each_pair's_order": {"agree": 6, "disagree": 0}, "mean_difference": 0.025, "mean_absolute_difference_as_percent_of_the_mean_size": 2.1, "mean_absolute_difference_in_changes_between_members_as_percent_of_their_mean_size": 4.6}, "r²SCAN against HSE06": {"on_each_member's_sign": {"agree": 4, "disagree": 0}, "on_each_pair's_order": {"agree": 6, "disagree": 0}, "mean_difference": 0.225, "mean_absolute_difference_as_percent_of_the_mean_size": 2.6, "mean_absolute_difference_in_changes_between_members_as_percent_of_their_mean_size": 4.6}}}]}